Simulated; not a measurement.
{"formula": "Ba4HfP4", "space_group": "P-43n", "property": "orbital make-up of the electronic states", "method": {"name": "r²SCAN+rVV10, with Löwdin's projections of the states", "program": "our DFT code", "known_error": "In our tests on 61 crystals, our DFT code and VASP agreed within 0.05 eV on a centre and 1 point on a share nine times in ten, but another choice of orbitals often changes a share by 10 to 60% of itself, and typically moves a centre by 0.1 eV, or by 0.3 for an early metal's d and 0.7 for a metal's p."}, "notes": ["Our DFT code projects the states on free atoms' orbitals, made orthogonal by Löwdin's method, and our own script averages over energy, so counts and shares are approximate.", "A shell's centre is the mean energy of the middle 80% of its filled states, over all its element's atoms, and its marks are the means around their 10% and 90% points. Its count includes its share of the bonds, so a formally empty shell has one too.", "Energies are from the valence-band top, and states are counted down to −17 eV. A shell may have gaps between its marks, so its centre is a mean and needn't be a level. Weight in a distant band can pull a mark far out, and the centre too.", "The shares of the highest filled and the lowest empty state are means over any states that are degenerate with them. Those within 0.3 eV can differ, since a flatter band nearby can outweigh that state.", "The rest of the states lies in shells that aren't named, such as most elements' outer s, or in no orbital, as between the atoms. Most metals' empty p shells aren't projected on, so their neighbours' counts and shares take in part of that weight.", "The empty d shell of Ba is projected on for the shares, and not for the counts.", "The d shell of Ba is wide enough to take in part of the neighbours' states, so its weight in the filled states can be too high.", "These states are calculated without spin–orbit coupling, which would split Ba 5p and Hf 5d.", "The remaining notes are on the crystal's structure and ground state.", "The gap in r²SCAN+rVV10 is typically 20 to 30% too narrow, by our tests."], "structure": {"cell": {"a": 13.317}, "sites": [["Ba", "8e", 0.1511, 0.1511, 0.1511], ["Ba", "24i", 0.0895, 0.3492, 0.8621], ["Hf", "2a", 0, 0, 0], ["Hf", "6c", 0.25, 0.5, 0], ["P", "8e", 0.3921, 0.3921, 0.3921], ["P", "24i", 0.1066, 0.3529, 0.6145]], "relaxed_in": "r²SCAN+rVV10", "starting_structure": "a guess, made by putting other elements into another crystal's structure, and relaxing or resizing it with learned potentials"}, "values": {"filled_shells": {"Ba 5p": {"electrons_per_atom": 6.0, "centre_eV": -12.89, "lower_mark_eV": -13.2, "upper_mark_eV": -12.5}, "Hf 5d": {"electrons_per_atom": 3.1, "centre_eV": null, "lower_mark_eV": null, "upper_mark_eV": -1.0}, "P 3p": {"electrons_per_atom": 4.6, "centre_eV": -1.1, "lower_mark_eV": -2.1, "upper_mark_eV": -0.3}}, "shares_within_0.3_eV_of_the_valence_band_top_percent": {"P 3p": 79, "Ba 5d": 15, "Hf 5d": 1, "the rest": 5}, "shares_within_0.3_eV_of_the_conduction_band_bottom_percent": {"Ba 5d": 78, "Hf 5d": 10, "P 3p": 6, "the rest": 5}, "shares_of_the_highest_filled_state_percent": {"P 3p": 82, "Ba 5d": 13, "the rest": 5}, "shares_of_the_lowest_empty_state_percent": {"Ba 5d": 80, "Hf 5d": 10, "P 3p": 5, "the rest": 5}}, "ground_state": {"method": "r²SCAN+rVV10", "program": "our DFT code", "energy_above_hull_meV_per_atom": 0, "magnetic_order": "none"}, "notes_on_the_results": {"notes": ["Part of Hf 5d lies far down, among the s bands, which pull its lower mark down to −7.8 eV, and can pull its centre too, which comes out at −2.02 eV, so neither is given as a value.", "The highest energy at which Ba 5p holds most of the states is −12.67 eV, and the next band begins 1.30 eV above that."]}, "run_times": {"this_property": ["Our DFT code, r²SCAN+rVV10 single point with density of states, 2 runs (72 atoms, 3×3×3 k-mesh, 5×5×5 k-mesh for the density of states): 14 to 20 min each on 16 vCPUs (Intel Xeon).", "Of these, the runs added for the analysis of the shells (methods run: r²SCAN+rVV10) used 3.7 vCPU-hours.", "Of these, the runs added for the analysis of the band edges (methods run: r²SCAN+rVV10) used 5.4 vCPU-hours.", "A calculation may also rest on runs that weren't added for it."]}}